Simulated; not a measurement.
{"formula": "Ba4Mn3ScO12", "space_group": "R-3m", "property": "magnetic ground state among collinear orders", "method": {"name": "r²SCAN", "program": "dft", "known_error": "On oxides and halides that come out as metals without a U in our tests, it told rightly whether a magnet has a net moment or is an antiferromagnet in 25 of 44, and gave moments to 32 of 38 that have no magnetic order. Its competing phases and elements may have used any of our builds. Put on one zero, their energies agreed within 0.13 meV per atom in nine of ten, but about one magnetic run in fifty ended in another state."}, "notes": ["The moments are spins alone, and a site's is that within a sphere whose radius is about 0.4 of its atom's shortest bond.", "A label such as Mn1 counts that element's sites, in the structure's order.", "Plain r²SCAN's moments in the antiferromagnetic metals that we tested were about right where the measured ones are large, but 1 to 2 μB too high where those are about 2 μB or less. Plain r²SCAN also gives moments, small or large, to many metals that have no magnetic order.", "Without a U, r²SCAN can turn an insulating oxide or halide with moments into a metal."], "caution": "Some of these results are doubtful; see the notes after them.", "structure": {"cell": {"a": 5.725, "c": 27.858}, "sites": [["Ba", "6c", 0, 0, 0.2144], ["Ba", "6c", 0, 0, 0.3708], ["Mn", "3a", 0, 0, 0], ["Mn", "6c", 0, 0, 0.0905], ["Sc", "3b", 0, 0, 0.5], ["O", "18h", 0.1466, 0.8534, 0.9567], ["O", "18h", 0.1585, 0.8415, 0.1244]], "relaxed_in": "r²SCAN", "starting_structure": "a guess, made by putting other elements into another crystal's structure, and relaxing or resizing it with learned potentials"}, "values": {"magnetic_order": "antiferromagnetic", "kind_of_order_is_decided_in_this_method": true, "net_moment_μB_per_formula_unit": 0.0, "site_moments_μB": {"Mn1": [2.41, -2.41], "Mn2": [2.17, -2.17], "O1": [0.04, -0.04], "O2": [0.05, -0.05]}, "list_of_orders": [{"order": "parallel spins", "energy_meV_per_magnetic_atom": 0}, {"order": "spins opposed in none of the Mn1–Mn2 pairs at 2.53 Å and all of the Mn2–Mn2 pairs at 5.39 Å", "energy_meV_per_magnetic_atom": 2.5}, {"order": "spins opposed in none of the Mn1–Mn2 pairs at 2.53 Å and 2/3 of the Mn2–Mn2 pairs at 5.39 Å", "energy_meV_per_magnetic_atom": 2.9}, {"order": "the ground state's order (spins opposed in all of the Mn1–Mn2 pairs at 2.53 Å and 2/3 of the Mn2–Mn2 pairs at 5.39 Å)", "energy_meV_per_magnetic_atom": 5.4}]}, "ground_state": {"method": "r²SCAN", "program": "dft", "energy_above_hull_meV_per_atom": 6}, "notes_on_the_results": {"notes": ["By their coarse meshes of k-points, the list's energies can be several meV off.", "Spins are opposed in all of the Mn1–Mn2 pairs at 2.52 Å.", "This is the lowest state found from 22 collinear starts. The list's distances and energies, per Mn, are from rougher runs with fewer k-points, on the structure relaxed from parallel spins. With the two compared states relaxed and with the full k-points, this state lies 8.2 meV per Mn below parallel spins. The list leaves out further states, from +4.0 up.", "In its magnetic order, a distortion strains the crystal by up to 0.7% and shifts atoms by up to 0.02 Å, which is averaged out in the structure that is given. Before that averaging, Mn2 has 6 O at 1.82 to 1.97 Å.", "The ground state's Fermi level lies about 0.1 eV below a gap of about 2.1 eV, with 2 holes between them for every 40 atoms. A functional without exact exchange, or a high symmetry, can spread out a carrier that the real crystal traps."]}}